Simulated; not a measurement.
{"formula": "NbNiP8", "space_group": "P-31c", "property": "Bader charges", "method": {"name": "r²SCAN, with Bader's analysis of the density", "program": "our DFT code", "known_error": "In our tests on over 100 crystals, our DFT code's and VASP's mean charges of an element differed by 0.01 e in the median, and by about 0.3 e at most, in perchlorates, where our DFT code's match a calculation with all the electrons."}, "notes": ["A Bader charge is not an oxidation state: in a salt it's usually smaller, and in an alloy it also counts how the atoms share the space.", "Our own script averages the atoms' charges, and gives any maximum of the density on a bond between two like atoms of a non-metal or metalloid to those atoms.", "Electrons between the atoms, as in an electride, count as an atom's unless the density has a maximum there."], "caution": "The crystal's structure or ground state is in some doubt; see the notes after the results.", "values": {"mean_charges_e": {"Nb": 1.42, "Ni": 0.24, "P": -0.21}, "mean_basin_volumes_Å3": {"Nb": 13.5, "Ni": 10.7, "P": 16.1}}, "structure": {"cell": {"a": 6.313, "c": 8.885}, "sites": [["Nb", "2c", "1/3", "2/3", 0.25], ["Ni", "2b", 0, 0, 0], ["P", "4f", "1/3", "2/3", 0.5411], ["P", "12i", 0.05, 0.3195, 0.6519]], "relaxed_in": "r²SCAN", "starting_structure": "a guess, made by putting other elements into another crystal's structure, and relaxing or resizing it with learned potentials"}, "ground_state": {"method": "r²SCAN", "program": "our DFT code", "energy_above_hull_meV_per_atom": 16, "magnetic_order": "ferromagnetic"}, "notes_on_the_results": {"notes": ["The remaining notes are on the crystal's structure and ground state.", "DFT often gives a metal weak moments that the real one lacks, so this one's may not be real."]}, "run_times": {"this_property": ["Our DFT code, r²SCAN single point with Bader charges (20 atoms, 384 k-points, spin-polarised): 71 s on 16 vCPUs (AMD EPYC)."]}}